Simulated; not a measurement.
{"formula": "Fr3LaCl6", "space_group": "P4_2/m", "property": "orbital make-up of the electronic states", "method": {"name": "r²SCAN+rVV10, with Löwdin's projections of the states", "program": "our DFT code", "known_error": "In our tests on 61 crystals, our DFT code and VASP agreed within 0.05 eV on a centre and 1 point on a share nine times in ten, but another choice of orbitals often changes a share by 10 to 60% of itself, and typically moves a centre by 0.1 eV, or by 0.3 for an early metal's d and 0.7 for a metal's p."}, "notes": ["Our DFT code projects the states on free atoms' orbitals, made orthogonal by Löwdin's method, and our own script averages over energy, so counts and shares are approximate.", "A shell's centre is the mean energy of the middle 80% of its filled states, over all its element's atoms, and its marks are the means around their 10% and 90% points. Its count includes its share of the bonds, so a formally empty shell has one too.", "Energies are from the valence-band top, and states are counted down to −12 eV, or −17 for La 5d and Cl 3p. A shell may have gaps between its marks, so its centre is a mean and needn't be a level. Weight in a distant band can pull a mark far out, and the centre too.", "The shares of the highest filled and the lowest empty state are means over any states that are degenerate with them. Those within 0.3 eV can differ, since a flatter band nearby can outweigh that state.", "The rest of the states lies in shells that aren't named, such as most elements' outer s, or in no orbital, as between the atoms. Most metals' empty p shells aren't projected on, so their neighbours' counts and shares take in part of that weight.", "The d shell of La is wide enough to take in part of the neighbours' states, so its weight in the filled states can be too high.", "The f shell of La is empty in the free atom, so its count is mixed in from other states, and its weight in the filled states depends much on the projection.", "r²SCAN puts the empty f levels of La too low, so their share of the lowest empty states can be too high.", "The values leave out spin–orbit coupling.", "The remaining notes are on the crystal's structure and ground state.", "Nearly all the compounds of Fr from which the hull is built are copies of like elements' compounds, so a missing competing phase is likelier than usual.", "The gap of a halide in r²SCAN+rVV10 is typically 25 to 35% too narrow, by our tests."], "structure": {"cell": {"a": 9.58, "c": 7.912}, "sites": [["Fr", "2a", 0, 0, 0], ["Fr", "4j", 0.4115, 0.235, 0], ["La", "2c", 0, 0.5, 0], ["Cl", "4j", 0.2782, 0.5773, 0], ["Cl", "8k", 0.0667, 0.3035, 0.248]], "relaxed_in": "r²SCAN+rVV10", "starting_structure": "a guess, made by putting other elements into another crystal's structure, with its cell estimated from like compounds, by learned potentials and a fit to DFT's volumes"}, "values": {"filled_shells": {"La 5d": {"electrons_per_atom": 1.6, "centre_eV": null, "lower_mark_eV": null, "upper_mark_eV": -0.8}, "La 4f": {"electrons_per_atom": 0.2, "centre_eV": -0.42, "lower_mark_eV": -0.8, "upper_mark_eV": -0.2}, "Cl 3p": {"electrons_per_atom": 5.6, "centre_eV": -0.68, "lower_mark_eV": -1.5, "upper_mark_eV": -0.2}}, "shares_within_0.3_eV_of_the_valence_band_top_percent": {"Cl 3p": 96, "La 4f": 1, "the rest": 2}, "shares_within_0.3_eV_of_the_conduction_band_bottom_percent": {"La 4f": 96, "Cl 3p": 2, "the rest": 2}, "shares_of_the_highest_filled_state_percent": {"Cl 3p": 97, "La 5d": 1, "the rest": 2}, "shares_of_the_lowest_empty_state_percent": {"La 4f": 98, "the rest": 2}}, "ground_state": {"method": "r²SCAN+rVV10", "program": "our DFT code", "energy_above_hull_meV_per_atom": 8, "magnetic_order": "none"}, "notes_on_the_results": {"notes": ["Part of La 5d lies far down, among the s bands, which pull its lower mark down to −13.0 eV, and can pull its centre too, which comes out at −2.90 eV, so neither is given as a value."]}, "run_times": {"this_property": ["Our DFT code, r²SCAN+rVV10 single point with density of states (20 atoms, 36 k-points, 252-point k-mesh for the density of states): 88 s on 16 vCPUs (Intel Xeon)."]}}